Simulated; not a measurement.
{"formula": "AcHSe", "space_group": "P6_3/mmc", "property": "Bader charges", "method": {"name": "r²SCAN, with Bader's analysis of the density", "program": "our DFT code", "known_error": "In our tests on over 100 crystals, our DFT code's and VASP's mean charges of an element differed by 0.01 e in the median, and by about 0.3 e at most, in perchlorates, where our DFT code's match a calculation with all the electrons."}, "notes": ["A Bader charge is not an oxidation state: in a salt it's usually smaller, and in an alloy it also counts how the atoms share the space.", "Our own script averages the atoms' charges, and gives any maximum of the density on a bond between two like atoms of a non-metal or metalloid to those atoms.", "The values leave out spin–orbit coupling.", "The remaining notes are on the crystal's structure and ground state.", "The gap in r²SCAN is typically 20 to 30% too narrow, by our tests."], "caution": "The crystal's structure or ground state is in some doubt; see the notes after the results.", "structure": {"cell": {"a": 4.299, "c": 8.3}, "sites": [["Ac", "2c", "1/3", "2/3", 0.25], ["H", "2d", "1/3", "2/3", 0.75], ["Se", "2a", 0, 0, 0]], "relaxed_in": "r²SCAN", "starting_structure": "a guess, made by putting other elements into another crystal's structure, and relaxing or resizing it with learned potentials"}, "values": {"mean_charges_e": {"Ac": 2.01, "H": -0.67, "Se": -1.34}, "mean_basin_volumes_Å3": {"Ac": 24.0, "H": 9.6, "Se": 32.8}}, "ground_state": {"method": "r²SCAN", "program": "our DFT code", "energy_above_hull_meV_per_atom": 0, "magnetic_order": "none"}, "notes_on_the_results": {"notes": ["The remaining notes are on the crystal's structure and ground state.", "Learned potentials relaxed some other structures of this formula and put them higher, and DFT didn't calculate them, so one may still be lower."]}, "run_times": {"this_property": ["Our DFT code, r²SCAN single point with Bader charges (6 atoms, 405 k-points): 14 s on 4 vCPUs (Intel Xeon)."]}}